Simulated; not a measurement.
{"interface": "coincidence interface of B20 CoSi(001) with bcc Ta(110)", "series": ["Clean interfaces of B20 CoSi(001) with liners and caps", "Clean interfaces of conductors with bcc Ta(110)"], "method": "Plane-wave PAW r²SCAN in our DFT code, at 0 K, with a smooth cutoff centred on 510 eV. The cell is a superlattice of 204 atoms and 115 Å², with no vacuum. The wire, CoSi, has its own lattice, and its partner is strained to fit. The atoms and the period were relaxed with 3×2 k-points in the plane and 0.25 eV of Gaussian smearing. The works are from single points with 5×3 k-points and 0.2 eV, extrapolated to no smearing, each with a search for lower electronic states, magnetic ones included. The superlattice's k-points are staggered along z on purpose, for which our DFT code can warn of an asymmetric mesh. A parted cell has 13 Å of vacuum and a dipole correction, and was shaken and relaxed, with the atoms at the superlattice's second interface held. No reconstruction of a bare face was searched for. r²SCAN+rVV10, PBEsol and RPBE are single points on those structures, scaled to their own volumes of CoSi.", "search": "The learned potentials PET-MAD-XS and PET-MAD proposed forms of a slab, in three independent searches. They made 96 relaxations and 160 short anneals, over translations of one crystal and over the number of CoSi formula units at the interface. DFT's low forms then had 8 anneals of 20 ps on another learned potential. The orientation and the partner's termination were chosen, and not searched. The interface was kept sharp, so mixing and reaction weren't tried. The wire's termination was chosen too, and it kept its formula, though a real interface may be richer in one of its elements. r²SCAN relaxed 10 of the forms. The lowest (on the finer mesh, where several were close), or a more symmetric one within 0.03 eV of it, was closed into the superlattice, whose second interface is as cut. That was relaxed again when shaken. Nothing there was over 0.05 eV lower.", "known_errors": "On the same structures of nine interfaces with small repeats and no magnetic metal, two of them with compound wires, VASP's r²SCAN (with rVV10 for one), on other k-points, gave works of separation within 0.05 J/m², and within 1.4%, of our DFT code's. In 12 interfaces with elemental wires that were drawn at random, and in five on SiO2, further anneals of twice the length, from another seed, found no form over 0.05 eV lower. No conductor's thickness was tested. A real liner is often amorphous, off its formula, oxidised or mixed with the wire, and a small cell has no widely spaced misfit dislocations.", "lab_check": "This sort missed its lab check, of works of adhesion. Differences between pairs were off by 1.35 J/m², or 143% of their measured size. Ours was the weakest of the one to three interfaces that we calculated for a pair. Those are at 0 K, and their bare faces can be far more reactive than real ones, while most measurements were made hot.", "doubts": ["Some of these results are doubtful; see the notes after them."], "works": {"about": "The work of adhesion parts the two materials, and leaves a perfect face of CoSi. It's also the work of separation. The last work parts the wire itself, and leaves its 24 nearest atoms in the cell on the partner, in the nearest minimum.", "work_of_adhesion_J_m2": {"r²SCAN": 3.81, "r²SCAN+rVV10": 4.41, "PBEsol": 4.11, "RPBE": 3.34}, "work_of_parting_within_the_wire_J_m2": {"r²SCAN": 3.12, "r²SCAN+rVV10": 3.73, "PBEsol": 3.67, "RPBE": 2.69}, "weaker_cut_by_the_works_of_separation_and_of_parting": {"within the wire": ["r²SCAN", "r²SCAN+rVV10", "PBEsol", "RPBE"]}}, "r²SCAN": {"surface_cells_of_wire_and_partner": [6, 15], "angle_between_their_shortest_lattice_vectors_deg": 1.0, "wire_strain_percent": 0, "partner_principal_strains_percent": [2.7, -3.2], "wire_thickness_A": 13.6, "partner_thickness_A": 9.3, "wire_atoms_in_a_full_layer": 24, "wire_atoms_added_at_the_interface": 0, "wires_outer_layers": [{"atoms": 24, "spacing_from_the_partners_first_layer_A": 2.4}], "pairs_across_the_interface": {"Co-Ta": {"shortest_A": 2.35, "within_3.55_A": {"pairs_per_nm2": 30.4, "mean_A": 2.98}}, "Si-Ta": {"shortest_A": 2.47, "within_3.37_A": {"pairs_per_nm2": 27.8, "mean_A": 2.87}}}, "layers": {"the wire's first layer": {"Co": {"atoms": 12, "bader_charge_e": -0.67, "hirshfeld_moment_muB": -0.06, "mean_size_of_those_moments_muB": 0.2, "range_of_heights_A": 1.18}, "Si": {"atoms": 12, "bader_charge_e": 0.2, "hirshfeld_moment_muB": 0.0, "range_of_heights_A": 0.95}}, "the partner's first layer": {"Ta": {"atoms": 15, "bader_charge_e": 0.32, "hirshfeld_moment_muB": 0.0, "range_of_heights_A": 0.46}}, "the wire's middle": {"Co": {"atoms": 24, "bader_charge_e": -0.52, "hirshfeld_moment_muB": 0.01}, "Si": {"atoms": 24, "bader_charge_e": 0.53, "hirshfeld_moment_muB": 0.0}}, "the partner's middle": {"Ta": {"atoms": 30, "bader_charge_e": 0.05, "hirshfeld_moment_muB": 0.0}}}, "work_functions_of_the_bare_faces_eV": {"wire": 4.64, "partner, as strained": 4.83}, "sum_of_the_sizes_of_the_atoms_moments_muB": {"joined": 12.8, "parted between the materials": 23.5, "parted within the wire": 31.2}, "with_more_or_fewer_of_the_wires_atoms": {"about": "These are on the relaxations' mesh, with atoms taken from or given to bulk CoSi. The search's slabs have only about 8 Å of the wire, with a free face, and could slide and rebuild.", "lowest_slab_found_by_atoms_added_eV": {"-4": 1.86, "-2": 0.49, "0": 0.0, "+2": 1.54}}}, "structure": {"about": "The superlattice's repeat, relaxed in r²SCAN, in Å. The interface is at z = 11.45, with the wire below it, and x is the wire's [100].", "cell": [[8.764, 0.0, 0.0], [-4.382, 13.147, 0.0], [-0.828, -0.681, 22.894]], "atoms": ["Co 8.106 1.852 0.710", "Si -4.164 12.858 0.738", "Co -0.681 10.579 0.747", "Co 3.760 1.868 0.768", "Co 3.744 10.612 0.790", "Si 0.234 12.844 0.826", "Si 4.654 4.057 0.862", "Si 0.206 8.457 0.906", "Si 0.239 4.091 0.914", "Co 3.735 6.162 0.944", "Co -0.652 6.242 0.957", "Si 4.609 8.472 0.978", "Si 5.996 1.870 1.555", "Si -2.795 10.651 1.578", "Si 1.598 1.885 1.623", "Si 1.582 10.661 1.636", "Co -1.929 12.790 1.648", "Co 2.489 12.793 1.690", "Si 1.592 6.251 1.717", "Co 6.842 4.009 1.751", "Co 2.495 4.010 1.761", "Co 2.451 8.404 1.764", "Si 5.978 6.260 1.785", "Co -1.901 8.413 1.818", "Co 0.277 0.576 2.938", "Co 4.664 0.580 2.953", "Si -0.608 11.487 2.996", "Si 3.789 11.495 3.013", "Co 0.274 9.353 3.014", "Co 4.658 9.357 3.035", "Si -0.590 2.695 3.039", "Si 3.803 2.700 3.054", "Co 4.664 4.918 3.059", "Co 0.283 4.932 3.062", "Si 3.777 7.082 3.114", "Si -0.594 7.094 3.130", "Si 2.422 0.533 3.818", "Si 6.807 0.537 3.824", "Si 2.406 9.286 3.872", "Co -2.839 11.546 3.874", "Co 1.535 11.542 3.881", "Si -1.974 9.291 3.884", "Si 2.427 4.880 3.914", "Si 6.808 4.875 3.921", "Co 1.545 2.755 3.921", "Co 5.933 2.753 3.925", "Co 1.550 7.124 3.964", "Co 5.919 7.123 3.979", "Co 3.728 10.621 5.152", "Co -0.641 10.622 5.152", "Co 3.733 1.847 5.200", "Co -0.645 1.850 5.203", "Si -4.155 12.865 5.207", "Si 0.233 12.876 5.207", "Co -0.647 6.203 5.245", "Si 0.222 8.453 5.250", "Co 3.737 6.204 5.251", "Si 4.599 8.459 5.251", "Si 0.236 4.068 5.300", "Si 4.613 4.063 5.306", "Si -2.790 10.655 5.987", "Si 1.592 10.659 6.015", "Co -1.914 12.834 6.058", "Co 2.467 12.812 6.065", "Si 5.980 1.899 6.073", "Si 1.600 1.906 6.080", "Co 2.471 8.405 6.105", "Co -1.911 8.379 6.105", "Si 1.602 6.257 6.113", "Si 5.978 6.254 6.128", "Co 6.852 4.031 6.173", "Co 2.469 4.017 6.185", "Co 4.662 9.355 7.333", "Si -0.577 11.512 7.335", "Co 0.296 9.327 7.342", "Co 0.278 0.586 7.359", "Co 4.641 0.594 7.379", "Si 3.757 11.464 7.401", "Co 0.283 4.959 7.449", "Co 4.675 4.951 7.458", "Si 3.815 7.122 7.499", "Si -0.574 2.741 7.510", "Si -0.610 7.059 7.536", "Si 3.760 2.704 7.555", "Co -2.846 11.519 8.131", "Si -1.967 9.260 8.169", "Si 2.445 9.301 8.206", "Si 6.794 0.518 8.210", "Co 1.536 11.553 8.215", "Si 2.437 0.529 8.246", "Co 1.557 7.130 8.320", "Co 5.916 2.724 8.331", "Si 2.408 4.898 8.345", "Si -1.933 4.902 8.352", "Co 5.932 7.170 8.392", "Co 1.536 2.763 8.420", "Co -0.645 10.609 9.383", "Si -4.160 12.764 9.551", "Co -0.637 1.774 9.597", "Co 3.741 10.557 9.615", "Co 3.771 6.241 9.630", "Si 0.225 8.458 9.657", "Si 4.604 4.026 9.779", "Co 3.718 1.761 9.791", "Co -0.610 6.160 9.846", "Si 0.217 12.778 9.869", "Si -2.762 10.563 10.139", "Si 0.264 3.996 10.215", "Si 4.641 8.467 10.246", "Si 1.415 10.605 10.269", "Co -2.016 12.599 10.308", "Co 2.362 8.532 10.367", "Co 2.510 12.664 10.370", "Si 6.038 1.715 10.421", "Co -1.832 8.535 10.471", "Si 1.474 1.627 10.475", "Co 6.729 3.942 10.476", "Si 5.925 6.232 10.483", "Si 1.718 6.347 10.501", "Co 2.533 4.040 10.559", "Ta -0.611 10.518 12.206", "Ta 0.048 -0.092 12.283", "Ta 0.333 7.850 12.366", "Ta 4.152 5.252 12.370", "Ta -0.817 2.533 12.420", "Ta 3.001 0.106 12.479", "Ta 4.954 2.739 12.498", "Ta 2.458 10.468 12.502", "Ta 5.840 0.049 12.505", "Ta -3.503 10.363 12.505", "Ta 3.249 7.787 12.535", "Ta -1.642 5.179 12.586", "Ta -2.628 7.768 12.646", "Ta 1.136 5.211 12.660", "Ta 2.098 2.702 12.662", "Ta 0.454 11.764 14.749", "Ta 3.396 11.827 14.768", "Ta -2.450 11.809 14.769", "Ta 1.357 9.155 14.787", "Ta 1.042 1.270 14.794", "Ta -1.532 9.212 14.808", "Ta 6.900 1.310 14.809", "Ta 4.008 1.296 14.819", "Ta 4.272 9.181 14.856", "Ta -0.684 6.572 14.878", "Ta 6.023 3.929 14.903", "Ta 0.154 3.909 14.904", "Ta 5.125 6.526 14.907", "Ta 3.139 3.963 14.911", "Ta 2.209 6.561 14.921", "Ta 5.841 -0.038 17.072", "Ta 0.064 -0.003 17.106", "Ta -0.530 10.519 17.107", "Ta 2.952 -0.046 17.116", "Ta 2.364 10.478 17.133", "Ta -3.442 10.507 17.137", "Ta -0.858 2.595 17.149", "Ta 2.056 2.573 17.175", "Ta 0.331 7.904 17.198", "Ta 1.193 5.250 17.198", "Ta -2.606 7.841 17.201", "Ta 3.253 7.880 17.210", "Ta 5.005 2.639 17.211", "Ta -1.718 5.221 17.270", "Ta 4.153 5.281 17.271", "Ta 6.814 1.230 19.333", "Ta 3.390 11.872 19.344", "Ta -1.591 9.248 19.395", "Ta 4.036 1.223 19.433", "Ta 3.067 3.836 19.439", "Ta 4.350 9.303 19.473", "Ta 2.211 6.533 19.490", "Ta -0.606 6.578 19.518", "Ta -2.513 11.923 19.539", "Ta 0.177 3.867 19.543", "Ta 0.454 11.748 19.551", "Ta 1.364 9.167 19.638", "Ta 1.081 1.313 19.651", "Ta 6.048 3.891 19.733", "Ta 5.110 6.600 19.804", "Co -0.499 -0.012 21.451", "Si 2.817 10.682 21.502", "Si -1.279 2.252 21.520", "Si -1.360 10.786 21.539", "Co 3.717 -0.098 21.542", "Si 2.891 2.192 21.569", "Co -0.564 8.584 21.593", "Co 3.928 4.419 21.622", "Co 3.657 8.494 21.630", "Co -0.596 4.449 21.699", "Si -1.608 6.481 21.771", "Si 6.008 -0.083 21.807", "Si 2.978 6.429 21.852", "Si -2.849 8.643 21.866", "Si 1.641 4.307 22.166", "Co 5.139 2.089 22.169", "Co -3.723 10.828 22.197", "Si 1.578 -0.127 22.225", "Si 1.542 8.580 22.363", "Co 0.722 10.879 22.380", "Co 0.769 2.182 22.435", "Si 5.997 4.259 22.443", "Co 0.708 6.452 22.447", "Co 5.092 6.525 22.614"]}, "notes_on_the_results": {"doubts": ["The superlattice has an electronic state 0.09 eV below the one in which it was relaxed. The works take that state, with no new relaxation.", "For the superlattice our DFT code warned of lost_moment (in PBEsol and RPBE).", "For the parted cell our DFT code warned of lost_moment (in PBEsol and RPBE) and unconfirmed_state (in r²SCAN, r²SCAN+rVV10 and RPBE).", "For the cell that is parted in the wire our DFT code warned of changed_order (in r²SCAN and r²SCAN+rVV10), lost_moment (in PBEsol and RPBE) and unconfirmed_state (in r²SCAN, r²SCAN+rVV10 and PBEsol)."]}, "run_times": ["search for the interface's forms with the learned potentials PET-MAD-XS and PET-MAD, 3 runs (156 atoms): 756 to 1,714 s each on 16 vCPUs (AMD EPYC, Intel Xeon).", "r²SCAN relaxation of a bulk crystal, in our DFT code, 2 runs (2 to 8 atoms): 12 to 19 s each on 8 vCPUs (AMD EPYC).", "r²SCAN relaxation, in our DFT code, 6 runs (152 to 156 atoms): 322 to 361 s each on 16 vCPUs (AMD EPYC).", "r²SCAN relaxation, in our DFT code, 8 runs (154 to 204 atoms): 21 to 103 s each on one H200.", "anneals by molecular dynamics, and relaxations with a learned potential, and not DFT, 2 runs (154 to 156 atoms): 346 to 454 s each on one shared H100.", "search for the second interface's translation with the learned potential PET-MAD (204 atoms): 368 s on 8 vCPUs (AMD EPYC).", "r²SCAN relaxation, in our DFT code, 3 runs (204 atoms): 11 to 42 s each on one H100.", "r²SCAN single point, in our DFT code, 5 runs (204 atoms): 351 to 1,358 s each on one H200.", "r²SCAN+rVV10 relaxation of a bulk crystal, in our DFT code (8 atoms): 23 s on 8 vCPUs (AMD EPYC).", "r²SCAN+rVV10 single point, in our DFT code, 3 runs (204 atoms): 248 to 841 s each on one H200.", "PBEsol relaxation of a bulk crystal, in our DFT code (8 atoms): 20 s on 8 vCPUs (AMD EPYC).", "PBEsol single point, in our DFT code, 3 runs (204 atoms): 43 to 148 s each on one H200.", "RPBE relaxation of a bulk crystal, in our DFT code (8 atoms): 22 s on 8 vCPUs (AMD EPYC).", "RPBE single point, in our DFT code, 3 runs (204 atoms): 45 to 244 s each on one H200."]}